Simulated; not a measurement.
{"formula": "Al2SnS4", "space_group": "Cccm", "property": "effective masses", "method": {"name": "r²SCAN without spin–orbit coupling or phonons, as the bare bands' conductivity masses, averaged over each edge's carriers at 300 K", "program": "The DFT code and BoltzTraP2 26.3.1", "known_error": "In our tests against HSE06 with spin–orbit coupling, r²SCAN's mean masses were 8% off for the electrons of 12 semiconductors and 13% off for the holes of nine, which were mostly too light."}, "notes": ["A carrier's mass is the harmonic mean over directions.", "The distance to the next band is the least at one k-point, among the states within 0.1 eV of the edge.", "Spin–orbit coupling on its heavy atoms can change the masses markedly.", "Coordinates of k are in the reciprocal axes of the conventional cell.", "The remaining notes are on the crystal's structure and ground state.", "The gap in r²SCAN is typically 20 to 30% too narrow, by our tests."], "structure": {"cell": {"a": 5.939, "b": 10.338, "c": 10.358}, "sites": [["Al", "8l", 0.0013, 0.2622, 0], ["Sn", "4a", 0, 0, 0.25], ["S", "8k", 0.25, 0.25, 0.1651], ["S", "8l", 0.2312, 0.9141, 0]], "relaxed_in": "r²SCAN", "starting_structure": "a guess, made by putting other elements into another crystal's structure, and relaxing or resizing it with learned potentials"}, "values": {"electron_mass_mₑ": 0.72, "electron_masses_by_direction_mₑ": {"along b": 0.5, "along c": 0.51, "along a": 4.7}, "electron_density_of_states_mass_mₑ": 1.2, "effective_density_of_conduction_states_at_300_K_per_cm3": 3.3e+19, "conduction_bottom_at": "zone-boundary point k = (0, 1, 0)", "distance_to_the_next_conduction_band_eV": 0.19, "hole_mass_mₑ": 0.52, "hole_masses_by_direction_mₑ": {"along b": 0.37, "along c": 0.44, "along a": 1.2}, "hole_density_of_states_mass_mₑ": 0.55, "effective_density_of_valence_states_at_300_K_per_cm3": 1e+19, "valence_top_at": "zone-boundary point k = (0, 1, 0)", "distance_to_the_next_valence_band_eV": 0.6}, "ground_state": {"method": "r²SCAN", "program": "dft", "energy_above_hull_meV_per_atom": 38, "magnetic_order": "none"}, "run_times": {"this_property": ["r²SCAN single point with band energies, 2 runs (14 atoms, 32 k-points): 6 s (bands at 1 k-point) and 13 s (bands at 40 k-points) on 4 vCPUs (AMD EPYC).", "r²SCAN single point with band energies, 5 runs (14 atoms, 32 k-points): from 7 s (bands at 254 k-points) to 23 s (bands at 200 k-points) on 16 vCPUs (AMD EPYC), summing to 64 s.", "BoltzTraP2, band interpolation and Boltzmann transport (14 atoms, 3 bands, 544 irreducible k-points): 10 s on 4 vCPUs (AMD EPYC).", "Together these used 19 vCPU-minutes."]}}